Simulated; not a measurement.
{"material": "Pnma BaCu₂S₂(100) on Amm2 BaTiO₃(100)", "family": "junctions of semiconductors and insulators", "design": {"substrate": "BaTiO3 Amm2", "film": "BaCu2S2", "fit": 1}, "method": "One abrupt interface between two stoichiometric slabs in vacuum, at 0 K, with the film strained to the substrate. Indices are on the axes of each space group's standard setting. Each crystal was relaxed beforehand in r²SCAN+rVV10 in VASP. The learned potential PET-MAD ranked its faces and endings, and with D3 chose the arrangement, and but for magnetic metals and some other magnets set the film's thinning and inner displacements and each slab's far face, which DFT holds as they are. r²SCAN+rVV10 in our DFT code (PAW, 480 eV, dipole correction) relaxed up to 6 Å on each side of the interface, and the same atoms of each slab alone, for up to three pairs of endings. The values are those of the pair with the highest work of separation less the cost of its two cuts, which is the potential's less what the bare slabs gain in DFT. Band edges are those of the unstrained bulk crystals in HSE06, plus any spin–orbit shift from r²SCAN in VASP, lined up by the atoms' potentials in each slab's middle, and followed to the interface along any field there.", "check_against_measurements": {"summary": "The valence offsets were compared with published measurements on 103 pairs, whatever face was measured, and the conduction offsets on 40, many of them derived from measured gaps. They were 0.91 and 0.93 eV off (root mean square). Half of the valence offsets were within 0.38 eV, but 19 missed by over 1 eV, and the worst by 3.9 eV. Sorted afterwards, those with a face that is said to be made neutral by a partly filled plane, or with a warning of a field, did no better than predicting no change, and those with a gap of over 6 eV were about 1.2 eV off. The work and the dipole are unchecked. About a fifth of the library was added after this comparison: most of its magnets, ordered alloys and semimetals, every crystal of over 24 atoms, and those with Pr, Nd or a noble gas.", "properties": {"valence offset": {"bar": "missed, with a mean error in a change of 0.92 eV, against a bar of 0.35 and 1.76 for predicting no change", "least_change_taken_as_resolved": "0.95 eV"}, "conduction offset": {"bar": "missed, with a mean error in a change of 0.70 eV, against a bar of 0.35 and 1.42 for predicting no change", "least_change_taken_as_resolved": "0.95 eV"}}}, "warnings": ["Nothing tests how far the two crystals would react in time, or whether this interface could be grown. Other faces, endings or oxygen contents can give very different values."], "caution": "Some of these results are doubtful; see the notes after them.", "substrate": {"formula": "BaTiO3", "space_group": "Amm2", "lattice_lengths_A": [3.972, 5.668, 5.683], "face": "(100)", "cells_in_the_ending": 1, "outer_planes_before_relaxing": "TiO₂, BaO at 2.0 Å", "on_the_relaxed_bare_face": "each element's outermost atom lies at a depth of 0.0 Å for O, 0.1 Å for Ti and 1.9 Å for Ba", "hse06_gap_eV": 3.52, "r2scan_rvv10_gap_without_spin_orbit_coupling_eV": 2.44, "spin_orbit_coupling_included": true, "bare_ionisation_energy_eV": 7.51, "bare_electron_affinity_eV": 3.99}, "film": {"formula": "BaCu2S2", "space_group": "Pnma", "lattice_lengths_A": [9.189, 4.003, 10.32], "face": "(100)", "cells_in_the_ending": 1, "outer_planes_before_relaxing": "Ba, S at 0.8 Å, Cu₂ at 1.6 Å, S at 2.0 Å (the cut goes through a plane of Ba₂, and leaves it partly filled, with Ba)", "on_the_relaxed_bare_face": "each element's outermost atom lies at a depth of 0.0 Å for Ba, 0.5 Å for S and 0.9 Å for Cu", "note": "The lattice lengths are the unstrained crystal's, and the bare levels the strained film's.", "hse06_gap_eV": 2.03, "r2scan_rvv10_gap_without_spin_orbit_coupling_eV": 1.29, "spin_orbit_coupling_included": true, "bare_ionisation_energy_eV": 2.84, "bare_electron_affinity_eV": 0.81}, "fit": "2 cells of BaCu₂S₂(100) on 5 of BaTiO₃(100), with [010] along [011], in 80.5 Å² and 225 atoms; the film is strained by +0.3% and −2.8% in the plane and +1.5% along its normal", "values": {"valence_offset_eV": 2.91, "conduction_offset_eV": 1.43, "work_of_separation_J_per_m2": 1.22, "shortest_distance_across_A": 2.4, "interface_dipole_eV": -1.76, "alignment": "staggered (type II), with the lower conduction edge in BaTiO₃ and the higher valence edge in BaCu₂S₂"}, "standard_errors": {"work_of_separation_J_per_m2": 0.02, "valence_offset_eV": 0.21, "conduction_offset_eV": 0.21, "interface_dipole_eV": 0.51, "shortest_distance_across_A": 0.01}, "definitions": {"valence_offset_eV": "The film's valence edge less the substrate's.", "conduction_offset_eV": "The film's conduction edge less the substrate's.", "work_of_separation_J_per_m2": "The energy to part the interface into two relaxed slabs, with the film still strained.", "shortest_distance_across_A": "The shortest distance between an atom of the substrate and one of the film.", "interface_dipole_eV": "How far joining raises the film's levels against the substrate's, from where a common vacuum level puts them.", "standard_errors": "Rough allowances for tied endings, a field in a slab, charge in r²SCAN's bands or a semimetal's gap on the k-mesh. They aren't statistical, and leave out the method's own error."}, "search": ["the learned potential PET-MAD, with D3's dispersion, relaxed 96 placings of 6 pairs of endings, and has a work of separation of 1.36 J/m² for this one", "BaTiO₃ ends, before relaxing and in one cell of its face, in TiO₂, BaO at 2.0 Å", "BaCu₂S₂ ends, before relaxing and in one cell of its face, in Ba, S at 0.8 Å, Cu₂ at 1.6 Å, S at 2.0 Å (the cut goes through a plane of Ba₂, and leaves it partly filled, with Ba)"], "other_endings": ["in the same DFT with BaCu₂S₂ ending in S, Ba₂ at 0.9 Å, S at 1.7 Å, Cu₂ at 2.5 Å, which ranks 0.02 J/m² behind: valence offset +3.03 eV, conduction offset +1.55 eV, dipole −0.83 eV and work of separation 1.18 J/m², with a bare ionisation energy of 3.65 eV for BaCu₂S₂ and S–Ti nearest across (its joined cell's furthest atom, of Ba, moved 2.56 Å; less sure, for a field in a slab, charge in r²SCAN's own bands, states deep in a bare slab's gap, a rearranged joined cell, a rearranged bare slab and the start of a reaction or of mixing)", "in the same DFT with BaTiO₃ ending in BaO, TiO₂ at 2.0 Å and BaCu₂S₂ ending in Cu₂, S at 0.6 Å, S at 0.9 Å, Cu₂ at 1.4 Å, which ranks 0.08 J/m² behind: valence offset +1.20 eV, conduction offset −0.29 eV, dipole +2.62 eV and work of separation 1.09 J/m², with a bare ionisation energy of 3.91 eV for BaTiO₃, a bare ionisation energy of 5.34 eV for BaCu₂S₂ and Cu–O nearest across (its joined cell's furthest atom, of S, moved 1.07 Å)", "another pair of endings ties with the first, in this ranking or in the potential's alone, so its values could have come first"], "bonding": "shortest distance across 2.40 Å (S–Ti, the film's atom first); contacts within 1.17 times their covalent radii and 0.7 Å of both atoms' shortest: S–Ti 2.5 per nm² at 2.40–2.60 Å, Ba–O 9.9 per nm² at 2.67–3.06 Å", "structure": {"cell_A": [[4.013, 0.0, 0.0], [0.053, 20.067, 0.0], [0.0, 0.0, 56.0]], "symbols": "Ba O Ti O O Ba O Ti O O Ba O Ti O O Ba O Ti O O Ba O Ti O O Ba O Ti O O Ba O Ti O O Ba O Ti O O Ba O Ti O O Ba O Ti O O Ba O Ti O O Ba O Ti O O Ba O Ti O O Ba O Ti O O Ba O Ti O O Ba O Ti O O Ba O Ti O O Ba O Ti O O Ba O Ti O O Ba O Ti O O Ba O Ti O O Ba O Ti O O Ba O Ti O O Ba O Ti O O Ba O Ti O O Ba S Cu Cu S S Cu Cu S Ba Ba S Cu Cu S S Cu Cu S Ba Ba S Cu Cu S S Cu Cu S Ba Ba S Cu Cu S S Cu Cu S Ba Ba S Cu Cu S S Cu Cu S Ba Ba S Cu Cu S S Cu Cu S Ba Ba S Cu Cu S S Cu Cu S Ba Ba S Cu Cu S S Cu Cu S Ba Ba S Cu Cu S S Cu Cu S Ba Ba S Cu Cu S S Cu Cu S Ba", "substrate_atoms": 125, "positions_from_the_learned_potential_A": [[0.06, 20.06, 6.85], [2.07, 2.06, 6.81], [1.98, 1.97, 8.7], [2.05, 0.07, 8.71], [0.07, 2.05, 8.71], [0.01, 0.0, 10.75], [2.07, 2.06, 10.74], [1.97, 1.97, 12.71], [2.06, 0.08, 12.71], [0.09, 2.06, 12.71], [0.01, 0.01, 14.7], [2.07, 2.06, 14.7], [1.97, 1.97, 16.68], [2.06, 0.08, 16.68], [0.09, 2.06, 16.68], [0.01, 0.01, 18.67], [2.07, 2.06, 18.67], [1.97, 1.96, 20.62], [2.06, 0.1, 20.65], [0.11, 2.07, 20.66], [0.07, 20.06, 22.6], [2.09, 2.07, 22.66], [2.0, 1.75, 24.58], [2.15, 20.06, 24.51], [0.13, 2.02, 24.61], [0.02, 4.01, 6.85], [2.08, 6.08, 6.81], [1.99, 5.99, 8.7], [2.06, 4.08, 8.71], [0.08, 6.06, 8.71], [0.02, 4.02, 10.75], [2.08, 6.08, 10.74], [1.98, 5.98, 12.71], [2.07, 4.09, 12.71], [0.1, 6.07, 12.71], [0.02, 4.02, 14.7], [2.08, 6.08, 14.7], [1.98, 5.98, 16.68], [2.07, 4.09, 16.68], [0.1, 6.07, 16.68], [0.02, 4.02, 18.67], [2.08, 6.08, 18.67], [1.97, 5.98, 20.58], [2.08, 4.12, 20.67], [0.12, 6.07, 20.68], [0.03, 3.97, 22.69], [2.07, 6.03, 22.72], [1.96, 6.01, 24.54], [2.11, 4.16, 24.85], [0.14, 6.04, 24.79], [0.03, 8.02, 6.85], [2.09, 10.09, 6.81], [2.01, 10.0, 8.7], [2.07, 8.1, 8.71], [0.09, 10.07, 8.71], [0.03, 8.03, 10.75], [2.09, 10.09, 10.74], [1.99, 9.99, 12.71], [2.08, 8.11, 12.71], [0.11, 10.08, 12.71], [0.03, 8.03, 14.7], [2.09, 10.09, 14.7], [1.99, 9.99, 16.68], [2.08, 8.11, 16.68], [0.11, 10.08, 16.68], [0.03, 8.03, 18.67], [2.09, 10.09, 18.67], [1.98, 10.0, 20.68], [2.09, 8.1, 20.7], [0.14, 10.09, 20.69], [0.02, 8.06, 22.68], [2.12, 10.12, 22.68], [1.98, 9.85, 24.7], [2.09, 8.05, 24.63], [0.17, 10.15, 24.63], [0.04, 12.04, 6.85], [2.1, 14.1, 6.81], [2.02, 14.01, 8.7], [2.08, 12.11, 8.71], [0.1, 14.09, 8.71], [0.04, 12.04, 10.75], [2.1, 14.1, 10.74], [2.0, 14.01, 12.71], [2.09, 12.12, 12.71], [0.12, 14.1, 12.71], [0.04, 12.05, 14.7], [2.1, 14.1, 14.7], [2.0, 14.01, 16.68], [2.09, 12.12, 16.68], [0.12, 14.1, 16.68], [0.04, 12.05, 18.67], [2.1, 14.1, 18.67], [1.99, 13.99, 20.59], [2.1, 12.14, 20.68], [0.14, 14.1, 20.65], [0.05, 12.06, 22.73], [2.11, 14.17, 22.62], [2.01, 14.27, 24.46], [2.15, 12.46, 24.86], [0.17, 14.28, 24.65], [0.05, 16.05, 6.85], [2.11, 18.12, 6.81], [2.03, 18.03, 8.7], [2.09, 16.12, 8.71], [0.11, 18.1, 8.71], [0.05, 16.06, 10.75], [2.11, 18.12, 10.74], [2.01, 18.02, 12.71], [2.1, 16.14, 12.71], [0.13, 18.11, 12.71], [0.05, 16.06, 14.7], [2.11, 18.12, 14.7], [2.01, 18.02, 16.68], [2.1, 16.14, 16.68], [0.13, 18.11, 16.68], [0.05, 16.06, 18.67], [2.11, 18.12, 18.67], [2.01, 18.01, 20.57], [2.1, 16.15, 20.62], [0.13, 18.12, 20.62], [0.05, 16.12, 22.6], [2.11, 18.09, 22.6], [1.98, 18.04, 24.47], [2.17, 16.21, 24.63], [0.19, 18.13, 24.6], [2.08, 0.48, 49.19], [0.08, 2.59, 48.7], [2.13, 17.55, 47.7], [2.08, 3.58, 48.23], [0.12, 18.72, 47.66], [2.09, 5.4, 46.96], [0.08, 0.93, 46.79], [0.09, 6.47, 46.44], [2.09, 1.48, 45.77], [0.08, 3.69, 45.09], [2.12, 18.72, 44.77], [0.09, 6.56, 44.02], [2.08, 1.45, 43.4], [2.1, 5.79, 43.12], [0.07, 0.28, 42.83], [2.09, 3.6, 42.4], [0.12, 18.15, 42.11], [0.08, 2.42, 41.84], [2.12, 17.39, 41.17], [0.09, 5.22, 40.34], [2.08, 0.2, 40.23], [0.08, 2.34, 39.4], [2.12, 17.47, 38.73], [2.09, 3.1, 38.46], [0.12, 18.65, 38.17], [2.09, 5.29, 37.74], [0.07, 0.77, 37.44], [0.09, 6.47, 37.17], [2.08, 1.53, 36.5], [0.08, 3.67, 35.68], [2.12, 18.72, 35.56], [0.09, 6.55, 34.74], [2.08, 1.45, 34.07], [2.1, 5.79, 33.79], [0.07, 0.28, 33.51], [2.09, 3.6, 33.07], [0.12, 18.15, 32.78], [0.08, 2.42, 32.51], [2.13, 17.4, 31.95], [0.09, 5.17, 31.18], [2.09, 0.01, 30.49], [0.08, 2.33, 30.14], [2.13, 17.39, 28.2], [2.08, 2.98, 29.14], [0.12, 18.35, 28.44], [2.09, 5.29, 28.42], [0.09, 0.34, 27.46], [0.08, 6.44, 28.31], [2.1, 1.44, 27.21], [0.08, 3.76, 26.59], [2.11, 10.51, 49.19], [0.1, 12.62, 48.7], [2.1, 7.52, 47.7], [2.11, 13.61, 48.23], [0.1, 8.69, 47.66], [2.12, 15.43, 46.96], [0.1, 10.97, 46.79], [0.12, 16.5, 46.44], [2.11, 11.51, 45.77], [0.11, 13.73, 45.09], [2.1, 8.69, 44.77], [0.12, 16.59, 44.02], [2.11, 11.49, 43.4], [2.12, 15.82, 43.12], [0.1, 10.31, 42.83], [2.11, 13.63, 42.4], [0.09, 8.12, 42.11], [0.1, 12.46, 41.84], [2.1, 7.36, 41.17], [0.12, 15.25, 40.34], [2.11, 10.23, 40.23], [0.1, 12.37, 39.4], [2.1, 7.44, 38.73], [2.11, 13.13, 38.46], [0.09, 8.61, 38.17], [2.12, 15.33, 37.74], [0.1, 10.8, 37.44], [0.12, 16.5, 37.17], [2.11, 11.57, 36.5], [0.1, 13.71, 35.68], [2.1, 8.69, 35.56], [0.12, 16.58, 34.74], [2.11, 11.49, 34.07], [2.12, 15.82, 33.79], [0.1, 10.31, 33.51], [2.11, 13.63, 33.07], [0.09, 8.12, 32.78], [0.1, 12.46, 32.51], [2.1, 7.34, 32.03], [0.12, 15.44, 30.91], [2.11, 10.24, 30.85], [0.11, 12.46, 30.05], [2.09, 7.29, 29.67], [2.12, 13.23, 29.31], [0.09, 8.37, 29.42], [2.13, 14.93, 27.8], [0.18, 9.32, 27.49], [0.12, 15.99, 27.63], [2.17, 10.19, 27.09], [0.12, 12.47, 26.61]], "relaxed_positions_A": [[0.06, 20.06, 6.85], [2.07, 2.06, 6.81], [1.98, 1.97, 8.7], [2.05, 0.07, 8.71], [0.07, 2.05, 8.71], [0.01, 0.0, 10.75], [2.07, 2.06, 10.74], [1.97, 1.97, 12.71], [2.06, 0.08, 12.71], [0.09, 2.06, 12.71], [0.01, 0.01, 14.7], [2.07, 2.06, 14.7], [1.97, 1.97, 16.68], [2.06, 0.08, 16.68], [0.09, 2.06, 16.68], [0.01, 0.01, 18.67], [2.07, 2.06, 18.67], [1.97, 1.97, 20.65], [2.06, 0.08, 20.64], [0.1, 2.06, 20.65], [0.07, 20.07, 22.62], [2.09, 2.06, 22.65], [1.99, 1.76, 24.61], [2.14, 20.06, 24.5], [0.13, 2.02, 24.6], [0.02, 4.01, 6.85], [2.08, 6.08, 6.81], [1.99, 5.99, 8.7], [2.06, 4.08, 8.71], [0.08, 6.06, 8.71], [0.02, 4.02, 10.75], [2.08, 6.08, 10.74], [1.98, 5.98, 12.71], [2.07, 4.09, 12.71], [0.1, 6.07, 12.71], [0.02, 4.02, 14.7], [2.08, 6.08, 14.7], [1.98, 5.98, 16.68], [2.07, 4.09, 16.68], [0.1, 6.07, 16.68], [0.02, 4.02, 18.67], [2.08, 6.08, 18.67], [1.97, 5.98, 20.6], [2.08, 4.11, 20.66], [0.11, 6.07, 20.67], [0.02, 3.97, 22.69], [2.07, 6.02, 22.7], [1.96, 6.02, 24.52], [2.11, 4.16, 24.83], [0.14, 6.04, 24.76], [0.03, 8.02, 6.85], [2.09, 10.09, 6.81], [2.01, 10.0, 8.7], [2.07, 8.1, 8.71], [0.09, 10.07, 8.71], [0.03, 8.03, 10.75], [2.09, 10.09, 10.74], [1.99, 9.99, 12.71], [2.08, 8.11, 12.71], [0.11, 10.08, 12.71], [0.03, 8.03, 14.7], [2.09, 10.09, 14.7], [1.99, 9.99, 16.68], [2.08, 8.11, 16.68], [0.11, 10.08, 16.68], [0.03, 8.03, 18.67], [2.09, 10.09, 18.67], [1.99, 10.0, 20.69], [2.09, 8.09, 20.69], [0.13, 10.09, 20.67], [0.03, 8.06, 22.68], [2.12, 10.12, 22.66], [1.98, 9.86, 24.69], [2.09, 8.05, 24.59], [0.17, 10.16, 24.61], [0.04, 12.04, 6.85], [2.1, 14.1, 6.81], [2.02, 14.01, 8.7], [2.08, 12.11, 8.71], [0.1, 14.09, 8.71], [0.04, 12.04, 10.75], [2.1, 14.1, 10.74], [2.0, 14.01, 12.71], [2.09, 12.12, 12.71], [0.12, 14.1, 12.71], [0.04, 12.05, 14.7], [2.1, 14.1, 14.7], [2.0, 14.01, 16.68], [2.09, 12.12, 16.68], [0.12, 14.1, 16.68], [0.04, 12.05, 18.67], [2.1, 14.1, 18.67], [1.99, 14.0, 20.6], [2.1, 12.14, 20.67], [0.13, 14.1, 20.65], [0.05, 12.06, 22.73], [2.11, 14.15, 22.63], [2.01, 14.24, 24.48], [2.15, 12.42, 24.84], [0.16, 14.25, 24.64], [0.05, 16.05, 6.85], [2.11, 18.12, 6.81], [2.03, 18.03, 8.7], [2.09, 16.12, 8.71], [0.11, 18.1, 8.71], [0.05, 16.06, 10.75], [2.11, 18.12, 10.74], [2.01, 18.02, 12.71], [2.1, 16.14, 12.71], [0.13, 18.11, 12.71], [0.05, 16.06, 14.7], [2.11, 18.12, 14.7], [2.01, 18.02, 16.68], [2.1, 16.14, 16.68], [0.13, 18.11, 16.68], [0.05, 16.06, 18.67], [2.11, 18.12, 18.67], [2.01, 18.02, 20.59], [2.1, 16.15, 20.62], [0.13, 18.11, 20.63], [0.05, 16.12, 22.62], [2.11, 18.09, 22.61], [1.97, 18.03, 24.48], [2.17, 16.2, 24.6], [0.19, 18.13, 24.59], [2.09, 0.47, 49.26], [0.08, 2.58, 48.76], [2.13, 17.55, 47.76], [2.09, 3.57, 48.3], [0.13, 18.72, 47.72], [2.1, 5.39, 47.02], [0.08, 0.93, 46.85], [0.1, 6.46, 46.5], [2.09, 1.47, 45.84], [0.08, 3.69, 45.15], [2.13, 18.71, 44.83], [0.09, 6.55, 44.08], [2.09, 1.45, 43.46], [2.1, 5.78, 43.18], [0.08, 0.27, 42.9], [2.09, 3.59, 42.46], [0.12, 18.15, 42.17], [0.08, 2.42, 41.9], [2.13, 17.38, 41.23], [0.09, 5.21, 40.4], [2.09, 0.19, 40.29], [0.08, 2.33, 39.46], [2.13, 17.47, 38.8], [2.09, 3.09, 38.52], [0.12, 18.64, 38.23], [2.1, 5.28, 37.8], [0.08, 0.76, 37.51], [0.09, 6.46, 37.23], [2.09, 1.53, 36.56], [0.08, 3.67, 35.74], [2.13, 18.72, 35.62], [0.09, 6.54, 34.8], [2.09, 1.45, 34.13], [2.1, 5.78, 33.86], [0.08, 0.27, 33.57], [2.09, 3.59, 33.13], [0.12, 18.15, 32.84], [0.08, 2.42, 32.57], [2.13, 17.39, 31.99], [0.09, 5.16, 31.23], [2.09, 0.02, 30.61], [0.08, 2.34, 30.15], [2.13, 17.43, 28.23], [2.09, 3.0, 29.16], [0.13, 18.37, 28.47], [2.09, 5.3, 28.45], [0.09, 0.36, 27.49], [0.08, 6.45, 28.36], [2.09, 1.45, 27.19], [0.07, 3.78, 26.6], [2.11, 10.51, 49.26], [0.11, 12.61, 48.76], [2.11, 7.51, 47.76], [2.11, 13.6, 48.3], [0.1, 8.68, 47.72], [2.12, 15.43, 47.02], [0.11, 10.96, 46.85], [0.12, 16.49, 46.5], [2.11, 11.5, 45.84], [0.11, 13.72, 45.15], [2.1, 8.68, 44.83], [0.12, 16.58, 44.08], [2.11, 11.48, 43.46], [2.12, 15.81, 43.18], [0.1, 10.3, 42.9], [2.12, 13.63, 42.46], [0.1, 8.11, 42.17], [0.11, 12.45, 41.9], [2.1, 7.35, 41.23], [0.12, 15.24, 40.4], [2.11, 10.23, 40.29], [0.11, 12.36, 39.46], [2.1, 7.43, 38.8], [2.12, 13.13, 38.52], [0.1, 8.61, 38.23], [2.12, 15.32, 37.8], [0.1, 10.79, 37.51], [0.12, 16.5, 37.23], [2.11, 11.56, 36.56], [0.11, 13.7, 35.74], [2.1, 8.68, 35.62], [0.12, 16.58, 34.8], [2.11, 11.48, 34.13], [2.12, 15.81, 33.86], [0.1, 10.3, 33.57], [2.12, 13.63, 33.13], [0.1, 8.11, 32.84], [0.11, 12.45, 32.57], [2.1, 7.34, 32.08], [0.12, 15.42, 30.98], [2.11, 10.26, 30.94], [0.11, 12.47, 30.06], [2.1, 7.28, 29.74], [2.12, 13.24, 29.33], [0.1, 8.37, 29.5], [2.12, 14.92, 27.78], [0.16, 9.28, 27.54], [0.12, 16.0, 27.67], [2.16, 10.1, 27.08], [0.11, 12.44, 26.65]], "largest_force_eV_per_A": 0.027}, "notes_on_the_results": {"warnings": ["The slab of BaTiO₃ carries a field, by which its levels are put 0.25 eV lower at the interface than in its middle. The values are less sure for that.", "BaCu₂S₂'s bare levels, and so the dipole, are those of its partly filled plane, and may be far from a real surface's. So may the line-up, where the crystals hardly bond.", "In r²SCAN's narrower gaps the two crystals' bands overlap, so charge that passes between them may make the offsets too small.", "The joined cell has rearranged, moving an atom of Cu in BaCu₂S₂ by 1.6 Å, and another search could end elsewhere.", "The crystals have begun to react or mix, and the values include that. These atoms have lost at least half of their shortest bonds to their own crystal, and are bonded to the other: 1 O of BaTiO₃ (from Ti to Ba)."]}, "run_times": ["structure search with the learned potential PET-MAD and D3 (225 atoms): 1,040 s on 16 vCPUs (AMD EPYC).", "r²SCAN+rVV10 potentials and edges of a bulk crystal in our DFT code, 2 runs (5 to 20 atoms): 8 to 17 s each on 16 vCPUs (AMD EPYC, Intel Xeon).", "HSE06 band edges of a bulk crystal in our DFT code (5 atoms): 19 s on 16 vCPUs (Intel Xeon).", "HSE06 band edges of a bulk crystal in our DFT code (20 atoms): 9 s on 60 vCPUs (AMD EPYC).", "r²SCAN+rVV10 relaxation of a slab in our DFT code, 8 runs (100 to 225 atoms): 179 to 2,192 s each on 16 vCPUs (Intel Xeon).", "r²SCAN+rVV10 single point of a slab in our DFT code, 3 runs (225 atoms): 394 to 727 s each on 60 vCPUs (AMD EPYC, Intel Xeon).", "r²SCAN+rVV10 single point of a slab in our DFT code, 5 runs (100 to 125 atoms): 108 to 209 s each on 16 vCPUs (AMD EPYC, Intel Xeon)."]}